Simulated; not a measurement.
{"material": "P2₁2₁2₁ GeF₂(100) on P2₁/c Ba₂TiO₄(10-1)", "family": "junctions of semiconductors and insulators", "design": {"substrate": "Ba2TiO4", "film": "GeF2", "fit": 1}, "method": "One abrupt interface between two stoichiometric slabs in vacuum, at 0 K, with the film strained to the substrate. Indices are on the axes of each space group's standard setting. Each crystal was relaxed beforehand in r²SCAN+rVV10 in VASP. The learned potential PET-MAD ranked its faces and endings, and with D3 chose the arrangement, and but for magnetic metals and some other magnets set the film's thinning and inner displacements and each slab's far face, which DFT holds as they are. r²SCAN+rVV10 in our DFT code (PAW, 480 eV, dipole correction) relaxed up to 6 Å on each side of the interface, and the same atoms of each slab alone, for up to three pairs of endings. The values are those of the pair with the highest work of separation less the cost of its two cuts, which is the potential's less what the bare slabs gain in DFT. Band edges are those of the unstrained bulk crystals in HSE06, plus any spin–orbit shift from r²SCAN in VASP, lined up by the atoms' potentials in each slab's middle, and followed to the interface along any field there.", "check_against_measurements": {"summary": "The valence offsets were compared with published measurements on 103 pairs, whatever face was measured, and the conduction offsets on 40, many of them derived from measured gaps. They were 0.91 and 0.93 eV off (root mean square). Half of the valence offsets were within 0.38 eV, but 19 missed by over 1 eV, and the worst by 3.9 eV. Sorted afterwards, those with a face that is said to be made neutral by a partly filled plane, or with a warning of a field, did no better than predicting no change, and those with a gap of over 6 eV were about 1.2 eV off. The work and the dipole are unchecked. About a fifth of the library was added after this comparison: most of its magnets, ordered alloys and semimetals, every crystal of over 24 atoms, and those with Pr, Nd or a noble gas.", "properties": {"valence offset": {"bar": "missed, with a mean error in a change of 0.92 eV, against a bar of 0.35 and 1.76 for predicting no change", "least_change_taken_as_resolved": "0.95 eV"}, "conduction offset": {"bar": "missed, with a mean error in a change of 0.70 eV, against a bar of 0.35 and 1.42 for predicting no change", "least_change_taken_as_resolved": "0.95 eV"}}}, "warnings": ["Only those faces of Ba₂TiO₄ that have small cells were tried, so it may have one of lower energy.", "Nothing tests how far the two crystals would react in time, or whether this interface could be grown. Other faces, endings or oxygen contents can give very different values."], "caution": "Some of these results are doubtful; see the notes after them.", "substrate": {"formula": "Ba2TiO4", "space_group": "P2_1/c", "lattice_lengths_A": [6.095, 7.654, 11.82], "face": "(10-1)", "cells_in_the_ending": 1, "outer_planes_before_relaxing": "O₂, O₂ at 1.2 Å, Ba₄Ti₂ at 1.5 Å, O₂ at 1.8 Å (the cut goes through a plane of O₄, and leaves it partly filled, with O₂)", "on_the_relaxed_bare_face": "each element's outermost atom lies at a depth of 0.0 Å for O, 0.5 Å for Ba and 1.2 Å for Ti", "hse06_gap_eV": 5.76, "r2scan_rvv10_gap_without_spin_orbit_coupling_eV": 4.77, "spin_orbit_coupling_included": true, "bare_ionisation_energy_eV": 6.06, "bare_electron_affinity_eV": 0.3}, "film": {"formula": "GeF2", "space_group": "P2_12_12_1", "lattice_lengths_A": [4.41, 5.09, 7.952], "face": "(100)", "cells_in_the_ending": 1, "outer_planes_before_relaxing": "Ge, F₂ at 0.9 Å, F₂ at 1.4 Å, Ge₂ at 2.2 Å", "on_the_relaxed_bare_face": "each element's outermost atom lies at a depth of 0.0 Å for Ge and 0.7 Å for F", "note": "The lattice lengths are the unstrained crystal's, and the bare levels the strained film's.", "hse06_gap_eV": 5.14, "r2scan_rvv10_gap_without_spin_orbit_coupling_eV": 4.42, "spin_orbit_coupling_included": true, "bare_ionisation_energy_eV": 6.9, "bare_electron_affinity_eV": 1.76}, "fit": "2 cells of GeF₂(100) on 1 of Ba₂TiO₄(10-1), with [001] along [010], in 80.3 Å² and 192 atoms; the film is strained by +3.1% and −3.8% in the plane and −0.6% along its normal", "values": {"valence_offset_eV": -0.05, "conduction_offset_eV": -0.67, "work_of_separation_J_per_m2": 0.98, "shortest_distance_across_A": 1.8, "interface_dipole_eV": 0.79, "alignment": "between types I and II, as the two valence edges are nearly level"}, "standard_errors": {}, "definitions": {"valence_offset_eV": "The film's valence edge less the substrate's.", "conduction_offset_eV": "The film's conduction edge less the substrate's.", "work_of_separation_J_per_m2": "The energy to part the interface into two relaxed slabs, with the film still strained.", "shortest_distance_across_A": "The shortest distance between an atom of the substrate and one of the film.", "interface_dipole_eV": "How far joining raises the film's levels against the substrate's, from where a common vacuum level puts them."}, "search": ["the learned potential PET-MAD, with D3's dispersion, relaxed 32 placings, and has a work of separation of 0.99 J/m² for this one", "Ba₂TiO₄ ends, before relaxing and in one cell of its face, in O₂, O₂ at 1.2 Å, Ba₄Ti₂ at 1.5 Å, O₂ at 1.8 Å (the cut goes through a plane of O₄, and leaves it partly filled, with O₂)", "GeF₂ ends, before relaxing and in one cell of its face, in Ge, F₂ at 0.9 Å, F₂ at 1.4 Å, Ge₂ at 2.2 Å", "GeF₂ is chiral, and the search may have laid it in either hand"], "other_endings": [], "bonding": "shortest distance across 1.80 Å (Ge–O, the film's atom first); contacts within 1.17 times their covalent radii and 0.7 Å of both atoms' shortest: Ge–O 2.5 per nm² at 1.80–1.83 Å, F–Ba 10.0 per nm² at 2.62–3.09 Å", "structure": {"cell_A": [[7.654, 0.0, 0.0], [0.0, 10.497, 0.0], [0.0, 0.0, 53.76]], "symbols": "O O O O Ba Ba Ti Ti Ba Ba O O O O O O O O Ba Ba Ti Ti Ba Ba O O O O O O O O Ba Ba Ti Ti Ba Ba O O O O O O O O Ba Ba Ti Ti Ba Ba O O O O O O O O Ba Ba Ti Ti Ba Ba O O O O O O O O Ba Ba Ti Ti Ba Ba O O O O Ge F F F F Ge Ge F F F F Ge Ge F F F F Ge Ge F F F F Ge Ge F F F F Ge Ge F F F F Ge Ge F F F F Ge Ge F F F F Ge Ge F F F F Ge Ge F F F F Ge Ge F F F F Ge Ge F F F F Ge Ge F F F F Ge Ge F F F F Ge Ge F F F F Ge Ge F F F F Ge Ge F F F F Ge Ge F F F F Ge", "substrate_atoms": 84, "positions_from_the_learned_potential_A": [[0.94, 0.41, 7.2], [4.83, 2.4, 7.31], [5.27, 5.27, 8.32], [3.7, 9.78, 7.92], [3.8, 7.31, 8.61], [6.05, 0.28, 8.14], [5.72, 3.52, 8.4], [1.97, 10.09, 8.41], [2.19, 2.6, 7.68], [0.02, 6.22, 8.85], [7.55, 3.46, 8.36], [1.31, 8.5, 8.98], [1.93, 0.83, 9.78], [5.3, 2.92, 10.07], [2.4, 5.77, 10.04], [5.89, 7.61, 10.1], [6.22, 10.44, 10.95], [7.56, 5.06, 11.26], [0.02, 2.29, 11.24], [4.98, 5.15, 11.41], [5.53, 8.81, 11.42], [1.67, 5.25, 11.61], [1.2, 8.9, 11.61], [3.81, 1.31, 11.62], [3.76, 8.92, 11.62], [2.44, 3.67, 12.05], [2.03, 6.48, 12.9], [6.31, 8.31, 13.0], [1.34, 0.73, 13.04], [5.62, 2.57, 13.14], [5.21, 5.36, 14.08], [3.91, 0.06, 14.33], [3.83, 7.77, 14.4], [6.45, 0.15, 14.44], [5.97, 3.74, 14.48], [2.14, 0.24, 14.6], [2.62, 3.82, 14.64], [0.0, 6.7, 14.69], [0.08, 3.91, 14.75], [1.38, 9.12, 15.01], [1.79, 1.41, 15.95], [5.17, 3.25, 16.05], [2.49, 6.16, 16.08], [5.86, 8.0, 16.18], [6.27, 0.29, 17.12], [7.57, 5.49, 17.38], [7.65, 2.7, 17.44], [5.03, 5.58, 17.48], [5.51, 9.17, 17.52], [1.69, 5.67, 17.65], [1.21, 9.25, 17.69], [3.82, 1.64, 17.73], [3.74, 9.34, 17.79], [2.44, 4.05, 18.05], [2.03, 6.84, 18.99], [6.31, 8.68, 19.09], [1.34, 1.09, 19.12], [5.62, 2.93, 19.22], [5.16, 5.7, 20.08], [3.91, 0.43, 20.39], [3.88, 8.07, 20.48], [6.46, 0.56, 20.51], [5.88, 4.11, 20.59], [2.15, 0.55, 20.69], [2.56, 4.1, 20.79], [7.59, 7.07, 20.78], [7.62, 4.35, 21.06], [1.46, 9.39, 20.98], [1.72, 1.62, 22.09], [5.05, 3.5, 22.07], [2.33, 6.63, 22.14], [5.97, 8.69, 22.23], [6.16, 0.92, 23.14], [0.29, 6.29, 24.12], [7.37, 3.25, 23.51], [5.83, 6.86, 25.63], [5.54, 9.8, 23.56], [1.99, 5.86, 23.71], [1.5, 9.04, 23.58], [3.71, 2.13, 23.97], [3.79, 9.94, 23.88], [2.14, 4.11, 23.5], [3.07, 6.63, 25.06], [6.63, 9.4, 25.1], [7.32, 9.2, 46.56], [0.81, 0.02, 45.91], [2.79, 7.13, 45.56], [6.02, 9.69, 45.41], [0.28, 7.91, 45.25], [5.25, 1.33, 44.33], [1.55, 6.63, 44.39], [3.99, 0.15, 43.59], [2.09, 8.73, 43.3], [6.44, 0.84, 43.0], [4.57, 7.99, 42.94], [7.19, 9.33, 42.03], [3.36, 9.17, 42.07], [0.78, 10.46, 41.19], [2.7, 7.12, 41.07], [5.96, 9.74, 40.72], [0.22, 7.82, 40.58], [5.32, 1.36, 39.81], [1.48, 6.7, 39.74], [4.13, 0.21, 38.88], [2.23, 8.85, 38.91], [6.59, 0.88, 38.55], [4.68, 8.08, 38.38], [7.2, 9.3, 37.63], [3.4, 9.2, 37.53], [0.75, 10.42, 36.68], [2.64, 7.03, 36.75], [5.96, 9.74, 36.34], [0.22, 7.82, 36.2], [5.32, 1.36, 35.43], [1.48, 6.7, 35.36], [4.13, 0.21, 34.5], [2.23, 8.85, 34.52], [6.59, 0.88, 34.16], [4.68, 8.08, 33.99], [7.2, 9.3, 33.24], [3.4, 9.2, 33.15], [0.75, 10.42, 32.3], [2.74, 6.99, 32.06], [5.97, 9.71, 31.98], [0.29, 7.79, 31.73], [4.65, 1.39, 30.5], [1.41, 6.53, 30.91], [3.55, 10.43, 30.39], [2.01, 8.45, 29.28], [5.76, 0.38, 29.15], [4.58, 7.93, 29.76], [7.12, 9.44, 29.01], [3.53, 9.06, 28.5], [0.1, 0.06, 27.56], [3.66, 7.27, 27.5], [6.2, 8.47, 27.73], [1.59, 8.49, 26.29], [2.03, 6.69, 26.57], [7.32, 3.95, 46.56], [0.81, 5.27, 45.91], [2.79, 1.88, 45.56], [6.02, 4.44, 45.41], [0.28, 2.66, 45.25], [5.25, 6.58, 44.33], [1.55, 1.38, 44.39], [3.99, 5.39, 43.59], [2.09, 3.48, 43.3], [6.44, 6.09, 43.0], [4.57, 2.74, 42.94], [7.19, 4.08, 42.03], [3.36, 3.92, 42.07], [0.78, 5.21, 41.19], [2.7, 1.87, 41.07], [5.96, 4.5, 40.72], [0.22, 2.57, 40.58], [5.32, 6.6, 39.81], [1.48, 1.45, 39.74], [4.13, 5.45, 38.88], [2.23, 3.6, 38.91], [6.59, 6.13, 38.55], [4.68, 2.83, 38.38], [7.2, 4.05, 37.63], [3.4, 3.95, 37.53], [0.75, 5.17, 36.68], [2.64, 1.78, 36.75], [5.96, 4.5, 36.34], [0.22, 2.57, 36.2], [5.32, 6.6, 35.43], [1.48, 1.45, 35.36], [4.13, 5.45, 34.5], [2.23, 3.6, 34.52], [6.59, 6.13, 34.16], [4.68, 2.83, 33.99], [7.2, 4.05, 33.24], [3.4, 3.95, 33.15], [0.75, 5.17, 32.3], [2.44, 1.95, 31.75], [5.91, 4.5, 32.06], [7.57, 2.5, 31.64], [5.54, 6.18, 29.96], [1.02, 1.29, 30.8], [4.03, 5.28, 29.88], [1.1, 2.98, 28.64], [5.95, 5.5, 27.93], [3.62, 2.11, 29.01], [6.12, 3.52, 27.28], [2.63, 3.45, 27.8], [7.59, 3.91, 26.26], [2.53, 2.2, 26.49], [5.17, 4.09, 25.72], [5.95, 1.44, 25.99], [7.48, 0.43, 25.64]], "relaxed_positions_A": [[0.94, 0.41, 7.2], [4.83, 2.4, 7.31], [5.27, 5.27, 8.32], [3.7, 9.78, 7.92], [3.8, 7.31, 8.61], [6.05, 0.28, 8.14], [5.72, 3.52, 8.4], [1.97, 10.09, 8.41], [2.19, 2.6, 7.68], [0.02, 6.22, 8.85], [7.55, 3.46, 8.36], [1.31, 8.5, 8.98], [1.93, 0.83, 9.78], [5.3, 2.92, 10.07], [2.4, 5.77, 10.04], [5.89, 7.61, 10.1], [6.22, 10.44, 10.95], [7.56, 5.06, 11.26], [0.02, 2.29, 11.24], [4.98, 5.15, 11.41], [5.53, 8.81, 11.42], [1.67, 5.25, 11.61], [1.2, 8.9, 11.61], [3.81, 1.31, 11.62], [3.76, 8.92, 11.62], [2.44, 3.67, 12.05], [2.03, 6.48, 12.9], [6.31, 8.31, 13.0], [1.34, 0.73, 13.04], [5.62, 2.57, 13.14], [5.21, 5.36, 14.08], [3.91, 0.06, 14.33], [3.83, 7.77, 14.4], [6.45, 0.15, 14.44], [5.97, 3.74, 14.48], [2.14, 0.24, 14.6], [2.62, 3.82, 14.64], [0.0, 6.7, 14.69], [0.08, 3.91, 14.75], [1.38, 9.12, 15.01], [1.79, 1.41, 15.95], [5.17, 3.25, 16.05], [2.49, 6.16, 16.08], [5.86, 8.0, 16.18], [6.27, 0.29, 17.12], [7.57, 5.49, 17.38], [7.65, 2.7, 17.44], [5.03, 5.58, 17.48], [5.51, 9.17, 17.52], [1.69, 5.67, 17.65], [1.21, 9.25, 17.69], [3.82, 1.64, 17.73], [3.74, 9.34, 17.79], [2.44, 4.05, 18.05], [2.03, 6.84, 18.99], [6.31, 8.68, 19.09], [1.34, 1.09, 19.12], [5.62, 2.93, 19.22], [5.12, 5.68, 20.11], [3.9, 0.46, 20.44], [3.88, 8.09, 20.49], [6.44, 0.54, 20.53], [5.87, 4.09, 20.6], [2.12, 0.54, 20.68], [2.57, 4.19, 20.76], [7.59, 7.04, 20.68], [7.62, 4.33, 21.02], [1.47, 9.35, 20.87], [1.61, 1.49, 22.15], [5.07, 3.42, 22.07], [2.29, 6.66, 22.18], [6.08, 8.66, 22.22], [6.17, 0.82, 23.24], [0.3, 6.2, 24.23], [7.43, 3.14, 23.46], [5.81, 6.72, 25.75], [5.52, 9.69, 23.57], [1.98, 5.8, 23.73], [1.41, 9.01, 23.44], [3.69, 2.03, 23.87], [3.75, 9.82, 23.7], [2.17, 4.07, 23.43], [3.07, 6.46, 25.13], [6.51, 9.3, 25.18], [7.3, 9.13, 46.35], [0.79, -0.04, 45.7], [2.77, 7.06, 45.34], [6.0, 9.63, 45.2], [0.26, 7.84, 45.04], [5.23, 1.26, 44.12], [1.53, 6.56, 44.18], [3.97, 0.08, 43.37], [2.07, 8.66, 43.09], [6.43, 0.78, 42.78], [4.55, 7.92, 42.73], [7.17, 9.26, 41.82], [3.34, 9.1, 41.86], [0.77, 10.39, 40.98], [2.68, 7.05, 40.86], [5.95, 9.68, 40.51], [0.2, 7.75, 40.37], [5.3, 1.29, 39.6], [1.46, 6.63, 39.53], [4.11, 0.14, 38.67], [2.21, 8.78, 38.69], [6.57, 0.81, 38.33], [4.66, 8.01, 38.16], [7.18, 9.23, 37.41], [3.38, 9.13, 37.32], [0.73, 10.35, 36.47], [2.62, 6.96, 36.54], [5.95, 9.68, 36.12], [0.2, 7.75, 35.99], [5.3, 1.29, 35.21], [1.46, 6.63, 35.15], [4.11, 0.14, 34.29], [2.21, 8.78, 34.31], [6.57, 0.81, 33.95], [4.66, 8.01, 33.78], [7.18, 9.23, 33.03], [3.38, 9.13, 32.94], [0.73, 10.35, 32.08], [2.66, 6.98, 31.98], [5.92, 9.66, 31.8], [0.24, 7.75, 31.61], [4.68, 1.41, 30.44], [1.4, 6.52, 30.76], [3.47, 10.55, 30.22], [1.9, 8.56, 29.11], [5.74, 0.45, 29.08], [4.44, 8.1, 29.68], [7.12, 9.46, 29.08], [3.49, 9.13, 28.38], [0.09, 0.0, 27.57], [3.58, 7.3, 27.48], [6.32, 8.38, 27.83], [1.63, 8.53, 26.11], [1.94, 6.72, 26.55], [7.3, 3.88, 46.35], [0.79, 5.21, 45.7], [2.77, 1.81, 45.34], [6.0, 4.38, 45.2], [0.26, 2.59, 45.04], [5.23, 6.51, 44.12], [1.53, 1.31, 44.18], [3.97, 5.33, 43.37], [2.07, 3.41, 43.09], [6.43, 6.03, 42.78], [4.55, 2.68, 42.73], [7.17, 4.01, 41.82], [3.34, 3.85, 41.86], [0.77, 5.14, 40.98], [2.68, 1.8, 40.86], [5.95, 4.43, 40.51], [0.2, 2.51, 40.37], [5.3, 6.54, 39.6], [1.46, 1.38, 39.53], [4.11, 5.39, 38.67], [2.21, 3.53, 38.69], [6.57, 6.06, 38.33], [4.66, 2.76, 38.16], [7.18, 3.98, 37.41], [3.38, 3.88, 37.32], [0.73, 5.1, 36.47], [2.62, 1.71, 36.54], [5.95, 4.43, 36.12], [0.2, 2.51, 35.99], [5.3, 6.54, 35.21], [1.46, 1.38, 35.15], [4.11, 5.39, 34.29], [2.21, 3.53, 34.31], [6.57, 6.06, 33.95], [4.66, 2.76, 33.78], [7.18, 3.98, 33.03], [3.38, 3.88, 32.94], [0.73, 5.1, 32.08], [2.4, 1.94, 31.69], [5.87, 4.42, 31.87], [7.57, 2.48, 31.47], [5.45, 6.25, 29.92], [1.04, 1.27, 30.64], [3.9, 5.39, 29.88], [1.26, 3.0, 28.73], [5.77, 5.65, 28.14], [3.77, 2.32, 28.99], [6.22, 3.15, 27.18], [2.69, 3.53, 27.76], [7.74, 3.53, 26.22], [2.69, 2.18, 26.51], [5.3, 3.92, 25.71], [5.98, 1.43, 26.12], [7.48, 0.24, 25.65]], "largest_force_eV_per_A": 0.166}, "notes_on_the_results": {"warnings": ["Ba₂TiO₄'s bare levels, and so the dipole, are those of its partly filled plane, and may be far from a real surface's. So may the line-up, where the crystals hardly bond.", "The joined cell has rearranged, moving an atom of Ba in Ba₂TiO₄ by 2.4 Å and an atom of F in GeF₂ by 2.4 Å, and another search could end elsewhere.", "The crystals have begun to react or mix, and the values include that. These atoms have lost at least half of their shortest bonds to their own crystal, and are bonded to the other: 2 F of GeF₂ (from Ge to Ba).", "Alone, the slab of Ba₂TiO₄ has rearranged, moving an atom of Ba by 1.3 Å. Its bare levels are that slab's, and the work is measured against it."]}, "run_times": ["structure search with the learned potential PET-MAD and D3 (192 atoms): 598 s on 16 vCPUs (AMD EPYC).", "r²SCAN+rVV10 potentials and edges of a bulk crystal in our DFT code, 2 runs (12 to 28 atoms): 6 to 15 s each on 16 vCPUs (AMD EPYC).", "HSE06 band edges of a bulk crystal in our DFT code (28 atoms): 9 s on 60 vCPUs (AMD EPYC).", "HSE06 band edges of a bulk crystal in our DFT code (12 atoms): 11 s on 16 vCPUs (AMD EPYC).", "r²SCAN+rVV10 relaxation of a slab in our DFT code, 3 runs (84 to 192 atoms): 95 to 1,558 s each on 16 vCPUs (AMD EPYC, Intel Xeon).", "r²SCAN+rVV10 single point of a slab in our DFT code, 3 runs (84 to 192 atoms): 44 to 414 s each on 16 vCPUs (AMD EPYC)."]}